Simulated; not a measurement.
{"formula": "FrLaZnSe3", "space_group": "Cmcm", "property": "band gap", "method": {"name": "HSE06, without phonons or spin–orbit coupling, but for the values that name the coupling", "program": "dft", "known_error": "In our tests on 150 semiconductors to which it gave 1 to 4 eV, HSE06 missed the measured gap by 0.3 eV on average, and was up to about 1 eV too narrow in ionic ones."}, "notes": ["The change that spin–orbit coupling makes to the gap is from HSE06 made self-consistent with it.", "In our tests on 16 gaps under 4 eV, HSE06 with the coupling was 0.2 eV narrower than measured on average, and it can be 1 eV narrower in an ionic crystal.", "The remaining notes are on the crystal's structure and ground state.", "Nearly all the compounds of Fr from which the hull is built are copies of like elements' compounds, so a missing competing phase is likelier than usual."], "values": {"band_gap_eV": 2.98, "gap_type": "direct", "valence_top_at": "Γ", "conduction_bottom_at": "Γ", "least_direct_gap_eV": 2.98, "band_gap_with_spin_orbit_eV": 2.85, "least_direct_gap_with_spin_orbit_eV": 2.85}, "structure": {"cell": {"a": 4.314, "b": 16.018, "c": 11.452}, "sites": [["Fr", "4c", 0, 0.2609, 0.25], ["La", "4a", 0, 0, 0], ["Zn", "4c", 0, 0.5413, 0.25], ["Se", "4c", 0, 0.9485, 0.25], ["Se", "8f", 0, 0.3796, 0.5688]], "relaxed_in": "r²SCAN+rVV10", "starting_structure": "a guess, made by putting other elements into another crystal's structure, with its cell estimated from like compounds, by learned potentials and a fit to DFT's volumes"}, "ground_state": {"method": "r²SCAN+rVV10", "program": "dft", "energy_above_hull_meV_per_atom": 0, "band_gap_eV": 2.49, "band_gap_with_spin_orbit_eV": 2.39, "magnetic_order": "none"}, "run_times": {"this_property": ["HSE06 single point with band energies (12 atoms, 24 k-points, bands at 4 k-points): 22 s on 32 vCPUs (Intel Xeon).", "HSE06 single point (12 atoms, 10 k-points): 24 s on 16 vCPUs (Intel Xeon).", "HSE06+SOC single point (12 atoms, 10 k-points): 10 min on 32 vCPUs (Intel Xeon).", "Together these used 5.9 vCPU-hours."]}}